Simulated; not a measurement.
{"series": "Local modes of C_Si–Ti_Si in β-Si₃N₄, by charge", "what_changes": "the charge", "about": "These values are gathered from the members' own records, and the series may have further members that aren't given here. A pair of members is compared in the methods that have both. The methods disagree on it if two put it in opposite orders, each by more than any stated margin, and it's otherwise too close to tell if one is within that margin. Signs are counted likewise. A percentage is null where the mean size is within the margin. Agreement between methods doesn't show that they're right.", "quantities": [{"quantity": "the harmonic wavenumber of the highest local vibrational mode of the defect's light atoms and their neighbours, in cm⁻¹", "methods_and_checks": ["Plane-wave PAW DFT in VASP, by finite displacements, in cells of 64 to 224 sites. Each method relaxes the defect itself, on one fixed lattice. A mode counts as local only outside the host's phonon bands, so a defect with none may still vibrate faster than one whose mode lies in a gap between them. Another method's value is for the mode that is highest in r²SCAN, though it may not be that method's own highest. It's r²SCAN's value times their ratio, which may be from a smaller cell or fewer k-points. A small v is a vacancy. For modes of heavier atoms, r²SCAN passed a check against 45 measured lines in semiconductors, with none in an oxide. It found no mode for one. Its harmonic values of the rest were 2.0% off on average and 9% at worst, and its changes between defects in one host were 8% off, with the right sign in 269 of the 270 that were over 3%. HSE06 was about 2% off, and PBEsol and RPBE 3 to 4% too low."], "members": [{"member": "-2", "note": "In r²SCAN it lies 6% above the host's phonon bands. The light atom with the largest share is C (25%), which is nearest to N at 1.41 Å and N at 1.52 Å. Its spin is undecided. The defect has another mode, which lies higher and above the bands, but has no value here.", "r²SCAN": 1194.0, "HSE06": 1219.0, "PBEsol": 1208.0, "RPBE": 1197.0}, {"member": "0", "note": "In r²SCAN it lies in the gap between the host's phonon bands, from 735 to 854 cm⁻¹, but so near them that the longest longitudinal optical waves, which the cell lacks, may reach it. The light atom with the largest share is C (18%), which is nearest to N at 1.47 Å and N at 1.52 Å.", "r²SCAN": 763.0, "HSE06": 770.0, "PBEsol": 750.0, "RPBE": 749.0}, {"member": "+1", "note": "In r²SCAN it lies 16% above the host's phonon bands. The light atom with the largest share is C (64%), which is nearest to N at 1.36 Å and N at 1.39 Å.", "r²SCAN": 1306.0, "HSE06": 1331.0, "PBEsol": 1312.0, "RPBE": 1308.0}], "agreement": {"margin": 10.0, "all methods": {"on_each_member's_sign": {"agree": 3, "disagree": 0}, "on_each_pair's_order": {"agree": 3, "disagree": 0}}, "HSE06 against r²SCAN": {"on_each_member's_sign": {"agree": 3, "disagree": 0}, "on_each_pair's_order": {"agree": 3, "disagree": 0}, "mean_difference": 19.0, "mean_absolute_difference_as_percent_of_the_mean_size": 1.7, "mean_absolute_difference_in_changes_between_members_as_percent_of_their_mean_size": 3.3}, "PBEsol against r²SCAN": {"on_each_member's_sign": {"agree": 3, "disagree": 0}, "on_each_pair's_order": {"agree": 3, "disagree": 0}, "mean_difference": 2.33, "mean_absolute_difference_as_percent_of_the_mean_size": 1.0, "mean_absolute_difference_in_changes_between_members_as_percent_of_their_mean_size": 5.0}, "RPBE against r²SCAN": {"on_each_member's_sign": {"agree": 3, "disagree": 0}, "on_each_pair's_order": {"agree": 3, "disagree": 0}, "mean_difference": -3.0, "mean_absolute_difference_as_percent_of_the_mean_size": 0.6, "mean_absolute_difference_in_changes_between_members_as_percent_of_their_mean_size": 3.1}}}]}